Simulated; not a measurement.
{"material": "I4/mcm Mo₅Si₃(100) on C2/m Sc₂Si₂O₇(010)", "family": "metals on semiconductors and insulators", "design": {"substrate": "Sc2Si2O7", "film": "Mo5Si3", "fit": 1}, "method": "One abrupt interface between two stoichiometric slabs in vacuum, at 0 K, with the film strained to the substrate. Indices are on the axes of each space group's standard setting. Each crystal was relaxed beforehand in r²SCAN+rVV10 in VASP. The learned potential PET-MAD ranked its faces and endings, and with D3 chose the arrangement, and but for magnetic metals and some other magnets set the film's thinning and inner displacements and each slab's far face, which DFT holds as they are. r²SCAN+rVV10 in our DFT code (PAW, 480 eV, dipole correction) relaxed up to 6 Å on each side of the interface, and the same atoms of each slab alone, for up to three pairs of endings. The values are those of the pair with the highest work of separation less the cost of its two cuts, which is the potential's less what the bare slabs gain in DFT. Band edges are those of the unstrained bulk crystals in HSE06, plus any spin–orbit shift from r²SCAN in VASP, lined up by the atoms' potentials in each slab's middle, and followed to the interface along any field there.", "check_against_measurements": {"summary": "The barriers were compared with published measurements on 249 pairs, whatever face was measured and with a pair's two barriers related by its measured gap, and were 0.45 eV off for electrons and 0.53 for holes (root mean square), with the largest misses on wide gaps. Their differences between two substrates under one metal beat predicting none, though for electrons only narrowly without the gaps of over 5 eV, but those between two metals on one substrate didn't: they were 0.44 eV off against 0.38, though 70% of those measured at 0.2 eV or more had the right sign. The works were compared with those of 62 pairs, mostly from liquid drops on ceramics or glass and then raised by 28% (the median by which the solid metals' calculated surface energies exceed their liquids' measured surface tensions), and were 0.76 J/m² too high on average, most of all on nitrides, SiC and diamond, and their differences were worse than predicting none (1.04 against 0.54 J/m²). The dipole is unchecked. Where two metals' barriers were calculated to differ by 0.65 eV or more, the measured difference was typically a third of that, so a ranking of metals is the calculation's, and may not hold in real contacts. The 25 electron barriers that were calculated at 0.6 eV or less, with 1.5 eV or more for holes, were 0.5 eV too low on average. About a fifth of the library was added after this comparison: most of its magnets, ordered alloys and semimetals, every crystal of over 24 atoms, and those with Pr, Nd or a noble gas. Eleven electron barriers with those metals, seven of them Cr's, were then 0.77 eV off, or 0.43 without Cr on BN, which was 2.2 eV too low. Three more were stopped unfinished.", "properties": {"electron barrier": {"bar": "missed, with an error in a change of substrate of 0.63 eV, against a bar of 0.40 and 1.31 for predicting no change", "least_change_taken_as_resolved": "0.65 eV"}, "hole barrier": {"bar": "missed, with an error in a change of substrate of 0.80 eV, against a bar of 0.40 and 1.71 for predicting no change", "least_change_taken_as_resolved": "0.8 eV"}}, "failed": {"a barrier's change between two metals on one substrate": "an error of 0.44 eV, against a bar of 0.40 and 0.38 for predicting no change", "work of separation": "an error in a change of 1.04 J/m², against a bar of 0.45 and 0.54 for predicting no change"}}, "known_limit": "Against measurements of liquid metals on crystals with a gap, this method's works of separation did worse than predicting no change. They are those of ideal, clean faces, and can be many times the measured ones, above all on diamond, SiC and nitrides.", "warnings": ["Nothing tests how far the two crystals would react in time, or whether this interface could be grown. Other faces, endings or oxygen contents can give very different values."], "substrate": {"formula": "Sc2Si2O7", "space_group": "C2/m", "lattice_lengths_A": [6.513, 8.496, 4.681], "face": "(010)", "cells_in_the_ending": 1, "outer_planes_before_relaxing": "ScO₂, Si₂O₃ at 1.6 Å, ScO₂ at 3.1 Å", "on_the_relaxed_bare_face": "each element's outermost atom lies at a depth of 0.0 Å for O, 0.1 Å for Sc and 1.3 Å for Si", "hse06_gap_eV": 6.39, "r2scan_rvv10_gap_without_spin_orbit_coupling_eV": 4.94, "spin_orbit_coupling_included": false, "bare_ionisation_energy_eV": 7.28, "bare_electron_affinity_eV": 0.9}, "film": {"formula": "Mo5Si3", "space_group": "I4/mcm", "lattice_lengths_A": [9.634, 9.634, 4.892], "face": "(100)", "cells_in_the_ending": 1, "outer_planes_before_relaxing": "Mo₂, Mo₂Si₂ at 0.7 Å, Mo₂ at 1.5 Å, Si₂ at 2.4 Å", "on_the_relaxed_bare_face": "each element's outermost atom lies at a depth of 0.0 Å for Mo and 0.2 Å for Si", "note": "The lattice lengths are the unstrained crystal's, and the bare levels the strained film's.", "bare_work_function_eV": 4.23}, "fit": "2 cells of Mo₅Si₃(100) on 3 of Sc₂Si₂O₇(010), with [001] along [001], in 89.2 Å² and 261 atoms; the film is strained by −0.8% and −4.6% in the plane and +1.9% along its normal", "values": {"electron_barrier_eV": 1.99, "hole_barrier_eV": 4.39, "work_of_separation_J_per_m2": 2.01, "shortest_distance_across_A": 2.05, "interface_dipole_eV": 1.34}, "standard_errors": {}, "definitions": {"electron_barrier_eV": "The substrate's conduction edge less the Fermi level.", "hole_barrier_eV": "The Fermi level less the substrate's valence edge.", "work_of_separation_J_per_m2": "The energy to part the interface into two relaxed slabs, with the film still strained.", "shortest_distance_across_A": "The shortest distance between an atom of the substrate and one of the film.", "interface_dipole_eV": "How far joining raises the film's levels against the substrate's, from where a common vacuum level puts them."}, "search": ["the learned potential PET-MAD, with D3's dispersion, relaxed 30 placings of 3 pairs of endings, and has a work of separation of 2.03 J/m² for this one", "Sc₂Si₂O₇ ends, before relaxing and in one cell of its face, in ScO₂, Si₂O₃ at 1.6 Å, ScO₂ at 3.1 Å", "Mo₅Si₃ ends, before relaxing and in one cell of its face, in Mo₂, Mo₂Si₂ at 0.7 Å, Mo₂ at 1.5 Å, Si₂ at 2.4 Å"], "other_endings": ["in the same DFT with Mo₅Si₃ ending in Mo₂, Si₂ at 1.0 Å, Mo₂ at 1.9 Å, Mo₂Si₂ at 2.7 Å, which ranks 0.35 J/m² behind: electron barrier 2.06 eV, hole barrier 4.32 eV, dipole +1.26 eV and work of separation 1.46 J/m², with a bare work function of 4.22 eV for Mo₅Si₃ and Mo–O nearest across (its joined cell's furthest atom, of Sc, moved 0.46 Å)", "in the same DFT with Mo₅Si₃ ending in Si₂, Mo₂ at 0.5 Å, Mo₂ at 1.0 Å, Si₂ at 1.6 Å, which ranks 0.39 J/m² behind: electron barrier 1.85 eV, hole barrier 4.54 eV, dipole +1.89 eV and work of separation 1.63 J/m², with a bare work function of 4.64 eV for Mo₅Si₃ and Si–O nearest across (its joined cell's furthest atom, of Si, moved 0.41 Å)"], "bonding": "shortest distance across 2.05 Å (Mo–O, the film's atom first); contacts within 1.17 times their covalent radii and 0.7 Å of both atoms' shortest: Mo–O 6.7 per nm² at 2.05–2.20 Å, Si–Sc 1.1 per nm² at 2.57 Å, Mo–Sc 4.5 per nm² at 3.08–3.33 Å", "structure": {"cell_A": [[4.681, 0.0, 0.0], [0.382, 19.059, 0.0], [0.0, 0.0, 50.4]], "symbols": "Sc O O Si Si O O O O O Sc Sc O O Si Si O O O O O Sc Sc O O Si Si O O O O O Sc Sc O O Si Si O O O O O Sc Sc O O Si Si O O O O O Sc Sc O O Si Si O O O O O Sc Sc O O Si Si O O O O O Sc Sc O O Si Si O O O O O Sc Sc O O Si Si O O O O O Sc Sc O O Si Si O O O O O Sc Sc O O Si Si O O O O O Sc Sc O O Si Si O O O O O Sc Sc O O Si Si O O O O O Sc Sc O O Si Si O O O O O Sc Sc O O Si Si O O O O O Sc Si Si Mo Mo Mo Mo Si Si Mo Mo Mo Mo Si Si Mo Mo Si Si Mo Mo Mo Mo Si Si Mo Mo Mo Mo Si Si Mo Mo Si Si Mo Mo Mo Mo Si Si Mo Mo Mo Mo Si Si Mo Mo Si Si Mo Mo Mo Mo Si Si Mo Mo Mo Mo Si Si Mo Mo Si Si Mo Mo Mo Mo Si Si Mo Mo Mo Mo Si Si Mo Mo Si Si Mo Mo Mo Mo Si Si Mo Mo Mo Mo Si Si Mo Mo", "substrate_atoms": 165, "positions_from_the_learned_potential_A": [[3.96, 3.18, 7.59], [0.71, 1.76, 7.5], [2.53, 4.6, 7.5], [1.69, 4.95, 8.83], [1.56, 1.4, 8.83], [2.72, 19.06, 8.69], [0.4, 3.93, 9.03], [2.84, 2.42, 9.03], [2.59, 4.91, 10.2], [0.65, 1.44, 10.2], [3.96, 3.18, 10.61], [4.68, 0.0, 11.54], [4.61, 4.68, 11.86], [3.31, 1.67, 11.86], [2.37, 1.75, 13.18], [0.87, 4.6, 13.18], [1.62, 3.18, 13.18], [1.16, 0.67, 13.18], [2.09, 5.68, 13.18], [3.3, 1.67, 14.52], [4.63, 4.68, 14.52], [0.0, -0.0, 14.8], [3.96, 3.18, 15.81], [0.66, 1.5, 16.09], [2.59, 4.85, 16.09], [1.66, 4.93, 17.43], [1.59, 1.42, 17.43], [2.34, -0.0, 17.43], [0.44, 3.85, 17.43], [2.81, 2.5, 17.43], [2.59, 4.85, 18.77], [0.66, 1.5, 18.77], [3.96, 3.18, 19.05], [0.0, -0.0, 20.06], [4.63, 4.68, 20.34], [3.3, 1.67, 20.34], [2.37, 1.75, 21.68], [0.87, 4.6, 21.68], [1.62, 3.18, 21.68], [1.16, 0.67, 21.68], [2.09, 5.68, 21.68], [3.31, 1.68, 23.03], [4.63, 4.68, 23.03], [4.68, 0.0, 23.29], [3.99, 3.18, 24.27], [0.66, 1.45, 24.65], [2.64, 4.89, 24.67], [1.68, 4.97, 25.98], [1.61, 1.42, 25.97], [2.72, 19.06, 26.12], [0.42, 3.94, 25.87], [2.85, 2.47, 25.86], [2.51, 4.78, 27.38], [0.78, 1.78, 27.32], [3.94, 3.24, 27.42], [2.53, 9.53, 7.59], [3.96, 8.11, 7.5], [1.1, 10.95, 7.5], [0.26, 11.31, 8.83], [4.81, 7.75, 8.83], [0.91, 6.35, 8.69], [3.65, 10.28, 9.03], [1.41, 8.78, 9.03], [1.16, 11.27, 10.2], [3.9, 7.79, 10.2], [2.53, 9.53, 10.61], [3.25, 6.35, 11.54], [3.18, 11.03, 11.86], [1.88, 8.03, 11.86], [0.94, 8.11, 13.18], [4.12, 10.95, 13.18], [4.87, 9.53, 13.18], [4.4, 7.03, 13.18], [0.66, 12.03, 13.18], [1.87, 8.03, 14.52], [3.19, 11.03, 14.52], [3.25, 6.35, 14.8], [2.53, 9.53, 15.81], [3.91, 7.85, 16.09], [1.15, 11.2, 16.09], [4.91, 11.28, 17.43], [0.16, 7.78, 17.43], [0.91, 6.35, 17.43], [3.69, 10.2, 17.43], [1.38, 8.86, 17.43], [1.15, 11.2, 18.77], [3.91, 7.85, 18.77], [2.53, 9.53, 19.05], [3.25, 6.35, 20.06], [3.19, 11.03, 20.34], [1.87, 8.03, 20.34], [0.94, 8.11, 21.68], [4.12, 10.95, 21.68], [4.87, 9.53, 21.68], [4.4, 7.03, 21.68], [0.66, 12.03, 21.68], [1.86, 8.03, 23.03], [3.2, 11.03, 23.03], [3.24, 6.34, 23.28], [2.53, 9.53, 24.24], [3.89, 7.84, 24.58], [1.18, 11.21, 24.58], [0.27, 11.31, 25.92], [4.8, 7.75, 25.92], [0.95, 6.39, 25.98], [3.73, 10.21, 25.89], [1.33, 8.85, 25.89], [1.26, 11.25, 27.22], [3.8, 7.81, 27.22], [2.53, 9.53, 27.33], [1.1, 15.88, 7.59], [2.53, 14.46, 7.5], [4.35, 17.3, 7.5], [3.51, 17.66, 8.83], [3.37, 14.11, 8.83], [4.16, 12.71, 8.69], [2.22, 16.64, 9.03], [4.66, 15.13, 9.03], [4.41, 17.62, 10.2], [2.47, 14.15, 10.2], [1.1, 15.88, 10.61], [1.81, 12.71, 11.54], [1.75, 17.39, 11.86], [0.45, 14.38, 11.86], [4.19, 14.46, 13.18], [2.69, 17.31, 13.18], [3.44, 15.88, 13.18], [2.97, 13.38, 13.18], [3.91, 18.39, 13.18], [0.44, 14.38, 14.52], [1.76, 17.38, 14.52], [1.81, 12.71, 14.8], [1.1, 15.88, 15.81], [2.48, 14.21, 16.09], [4.4, 17.56, 16.09], [3.47, 17.64, 17.43], [3.41, 14.13, 17.43], [4.16, 12.71, 17.43], [2.25, 16.56, 17.43], [4.62, 15.21, 17.43], [4.4, 17.56, 18.77], [2.48, 14.21, 18.77], [1.1, 15.88, 19.05], [1.81, 12.71, 20.06], [1.76, 17.38, 20.34], [0.44, 14.38, 20.34], [4.19, 14.46, 21.68], [2.69, 17.31, 21.68], [3.44, 15.88, 21.68], [2.97, 13.38, 21.68], [3.91, 18.39, 21.68], [0.43, 14.38, 23.02], [1.76, 17.38, 23.03], [1.82, 12.72, 23.28], [1.07, 15.88, 24.27], [2.42, 14.17, 24.67], [4.41, 17.6, 24.66], [3.45, 17.63, 25.98], [3.39, 14.09, 25.98], [4.12, 12.67, 25.97], [2.21, 16.59, 25.86], [4.64, 15.12, 25.87], [4.28, 17.27, 27.33], [2.55, 14.28, 27.38], [1.12, 15.81, 27.42], [1.56, 17.49, 42.9], [3.68, 11.1, 42.89], [1.45, 15.07, 42.21], [3.78, 13.52, 42.21], [3.88, 18.34, 41.78], [1.36, 10.24, 41.79], [3.8, 15.9, 41.37], [1.43, 12.69, 41.38], [3.74, 11.67, 40.39], [1.5, 16.92, 40.39], [2.62, 14.29, 39.67], [4.96, 14.29, 39.67], [2.71, 19.06, 39.65], [5.05, 19.06, 39.64], [3.84, 16.91, 38.91], [1.4, 11.68, 38.91], [3.76, 12.68, 38.01], [1.47, 15.9, 38.01], [3.7, 10.24, 37.47], [1.53, 18.34, 37.47], [1.43, 13.57, 36.97], [3.8, 15.01, 36.98], [1.38, 11.15, 36.41], [3.86, 17.43, 36.41], [1.49, 16.43, 35.53], [3.74, 12.15, 35.53], [5.05, 19.05, 34.77], [2.71, 19.05, 34.77], [4.96, 14.29, 34.77], [2.62, 14.29, 34.77], [1.4, 12.15, 34.02], [3.84, 16.43, 34.03], [1.52, 17.45, 33.12], [3.71, 11.13, 33.11], [1.47, 15.02, 32.59], [3.77, 13.55, 32.59], [3.87, 18.35, 32.05], [1.35, 10.24, 32.06], [3.74, 15.87, 31.59], [1.49, 12.71, 31.56], [3.73, 11.69, 30.6], [1.52, 16.89, 30.61], [2.66, 14.23, 29.51], [0.31, 14.33, 30.03], [2.71, 19.05, 29.77], [5.06, 19.06, 29.83], [3.86, 16.93, 29.33], [1.35, 11.66, 29.26], [1.37, 7.96, 42.9], [3.49, 1.57, 42.89], [1.26, 5.54, 42.21], [3.59, 3.99, 42.21], [3.69, 8.81, 41.78], [1.16, 0.71, 41.79], [3.61, 6.37, 41.37], [1.24, 3.16, 41.38], [3.55, 2.14, 40.39], [1.31, 7.39, 40.39], [2.43, 4.76, 39.67], [4.77, 4.76, 39.67], [2.52, 9.53, 39.65], [4.86, 9.53, 39.64], [3.65, 7.38, 38.91], [1.21, 2.15, 38.91], [3.57, 3.15, 38.01], [1.28, 6.37, 38.01], [3.51, 0.71, 37.47], [1.34, 8.81, 37.47], [1.24, 4.04, 36.97], [3.61, 5.48, 36.98], [1.19, 1.62, 36.41], [3.67, 7.9, 36.41], [1.3, 6.9, 35.53], [3.55, 2.62, 35.53], [4.86, 9.52, 34.77], [2.52, 9.52, 34.77], [4.77, 4.76, 34.77], [2.43, 4.76, 34.77], [1.21, 2.62, 34.03], [3.64, 6.9, 34.02], [1.33, 7.92, 33.11], [3.52, 1.6, 33.11], [1.28, 5.5, 32.58], [3.58, 4.02, 32.6], [3.7, 8.81, 32.06], [1.18, 0.7, 32.05], [3.56, 6.34, 31.56], [1.31, 3.19, 31.59], [3.53, 2.16, 30.61], [1.32, 7.36, 30.61], [2.4, 4.84, 29.51], [4.75, 4.73, 30.03], [2.52, 9.53, 29.92], [4.86, 9.53, 29.78], [3.7, 7.4, 29.25], [1.2, 2.12, 29.34]], "relaxed_positions_A": [[3.96, 3.18, 7.59], [0.71, 1.76, 7.5], [2.53, 4.6, 7.5], [1.69, 4.95, 8.83], [1.56, 1.4, 8.83], [2.72, 19.06, 8.69], [0.4, 3.93, 9.03], [2.84, 2.42, 9.03], [2.59, 4.91, 10.2], [0.65, 1.44, 10.2], [3.96, 3.18, 10.61], [4.68, 0.0, 11.54], [4.61, 4.68, 11.86], [3.31, 1.67, 11.86], [2.37, 1.75, 13.18], [0.87, 4.6, 13.18], [1.62, 3.18, 13.18], [1.16, 0.67, 13.18], [2.09, 5.68, 13.18], [3.3, 1.67, 14.52], [4.63, 4.68, 14.52], [0.0, 0.0, 14.8], [3.96, 3.18, 15.81], [0.66, 1.5, 16.09], [2.59, 4.85, 16.09], [1.66, 4.93, 17.43], [1.59, 1.42, 17.43], [2.34, 0.0, 17.43], [0.44, 3.85, 17.43], [2.81, 2.5, 17.43], [2.59, 4.85, 18.77], [0.66, 1.5, 18.77], [3.96, 3.18, 19.05], [0.0, 0.0, 20.06], [4.63, 4.68, 20.34], [3.3, 1.67, 20.34], [2.37, 1.75, 21.68], [0.87, 4.6, 21.68], [1.62, 3.18, 21.68], [1.16, 0.67, 21.68], [2.09, 5.68, 21.68], [3.32, 1.68, 23.01], [4.63, 4.69, 23.01], [4.68, -0.0, 23.31], [4.0, 3.18, 24.3], [0.67, 1.45, 24.65], [2.64, 4.87, 24.65], [1.67, 4.96, 25.98], [1.62, 1.43, 25.97], [2.72, 19.06, 26.12], [0.42, 3.94, 25.88], [2.86, 2.47, 25.86], [2.51, 4.78, 27.37], [0.77, 1.79, 27.31], [3.92, 3.24, 27.45], [2.53, 9.53, 7.59], [3.96, 8.11, 7.5], [1.1, 10.95, 7.5], [0.26, 11.31, 8.83], [4.81, 7.75, 8.83], [0.91, 6.35, 8.69], [3.65, 10.28, 9.03], [1.41, 8.78, 9.03], [1.16, 11.27, 10.2], [3.9, 7.79, 10.2], [2.53, 9.53, 10.61], [3.25, 6.35, 11.54], [3.18, 11.03, 11.86], [1.88, 8.03, 11.86], [0.94, 8.11, 13.18], [4.12, 10.95, 13.18], [4.87, 9.53, 13.18], [4.4, 7.03, 13.18], [0.66, 12.03, 13.18], [1.87, 8.03, 14.52], [3.19, 11.03, 14.52], [3.25, 6.35, 14.8], [2.53, 9.53, 15.81], [3.91, 7.85, 16.09], [1.15, 11.2, 16.09], [4.91, 11.28, 17.43], [0.16, 7.78, 17.43], [0.91, 6.35, 17.43], [3.69, 10.2, 17.43], [1.38, 8.86, 17.43], [1.15, 11.2, 18.77], [3.91, 7.85, 18.77], [2.53, 9.53, 19.05], [3.25, 6.35, 20.06], [3.19, 11.03, 20.34], [1.87, 8.03, 20.34], [0.94, 8.11, 21.68], [4.12, 10.95, 21.68], [4.87, 9.53, 21.68], [4.4, 7.03, 21.68], [0.66, 12.03, 21.68], [1.87, 8.03, 23.02], [3.19, 11.03, 23.02], [3.24, 6.33, 23.3], [2.53, 9.53, 24.26], [3.89, 7.85, 24.56], [1.17, 11.21, 24.56], [0.25, 11.31, 25.89], [4.81, 7.75, 25.89], [0.97, 6.4, 25.9], [3.73, 10.2, 25.88], [1.33, 8.86, 25.88], [1.24, 11.25, 27.19], [3.82, 7.81, 27.19], [2.53, 9.53, 27.36], [1.1, 15.88, 7.59], [2.53, 14.46, 7.5], [4.35, 17.3, 7.5], [3.51, 17.66, 8.83], [3.37, 14.11, 8.83], [4.16, 12.71, 8.69], [2.22, 16.64, 9.03], [4.66, 15.13, 9.03], [4.41, 17.62, 10.2], [2.47, 14.15, 10.2], [1.1, 15.88, 10.61], [1.81, 12.71, 11.54], [1.75, 17.39, 11.86], [0.45, 14.38, 11.86], [4.19, 14.46, 13.18], [2.69, 17.31, 13.18], [3.44, 15.88, 13.18], [2.97, 13.38, 13.18], [3.91, 18.39, 13.18], [0.44, 14.38, 14.52], [1.76, 17.38, 14.52], [1.81, 12.71, 14.8], [1.1, 15.88, 15.81], [2.48, 14.21, 16.09], [4.4, 17.56, 16.09], [3.47, 17.64, 17.43], [3.41, 14.13, 17.43], [4.16, 12.71, 17.43], [2.25, 16.56, 17.43], [4.62, 15.21, 17.43], [4.4, 17.56, 18.77], [2.48, 14.21, 18.77], [1.1, 15.88, 19.05], [1.81, 12.71, 20.06], [1.76, 17.38, 20.34], [0.44, 14.38, 20.34], [4.19, 14.46, 21.68], [2.69, 17.31, 21.68], [3.44, 15.88, 21.68], [2.97, 13.38, 21.68], [3.91, 18.39, 21.68], [0.44, 14.37, 23.01], [1.75, 17.38, 23.01], [1.82, 12.72, 23.3], [1.07, 15.88, 24.3], [2.42, 14.19, 24.65], [4.4, 17.6, 24.65], [3.44, 17.63, 25.97], [3.39, 14.1, 25.98], [4.1, 12.66, 25.9], [2.2, 16.59, 25.86], [4.65, 15.12, 25.88], [4.29, 17.27, 27.31], [2.55, 14.28, 27.37], [1.15, 15.82, 27.45], [1.57, 17.49, 42.92], [3.68, 11.1, 42.92], [1.46, 15.07, 42.24], [3.79, 13.52, 42.24], [3.89, 18.35, 41.81], [1.36, 10.24, 41.81], [3.81, 15.9, 41.4], [1.44, 12.69, 41.41], [3.75, 11.67, 40.41], [1.51, 16.92, 40.42], [2.62, 14.29, 39.69], [4.97, 14.29, 39.69], [2.72, 19.06, 39.67], [5.06, 19.06, 39.66], [3.85, 16.91, 38.94], [1.4, 11.68, 38.94], [3.77, 12.68, 38.03], [1.48, 15.91, 38.03], [3.71, 10.25, 37.5], [1.54, 18.34, 37.5], [1.44, 13.57, 37.0], [3.81, 15.01, 37.0], [1.38, 11.15, 36.44], [3.86, 17.43, 36.44], [1.5, 16.43, 35.56], [3.75, 12.15, 35.55], [5.06, 19.06, 34.79], [2.72, 19.06, 34.79], [4.96, 14.29, 34.79], [2.62, 14.29, 34.79], [1.4, 12.15, 34.02], [3.84, 16.45, 34.01], [1.52, 17.46, 33.12], [3.71, 11.12, 33.13], [1.47, 15.03, 32.61], [3.76, 13.54, 32.6], [3.87, 18.34, 32.02], [1.35, 10.28, 32.05], [3.72, 15.84, 31.58], [1.47, 12.72, 31.56], [3.73, 11.73, 30.62], [1.55, 16.88, 30.58], [2.63, 14.16, 29.56], [0.3, 14.34, 30.02], [2.72, 19.06, 29.72], [5.06, 19.06, 29.8], [3.86, 16.91, 29.33], [1.31, 11.65, 29.2], [1.38, 7.96, 42.92], [3.49, 1.57, 42.92], [1.27, 5.54, 42.24], [3.6, 3.99, 42.24], [3.7, 8.82, 41.81], [1.17, 0.71, 41.81], [3.62, 6.37, 41.4], [1.25, 3.16, 41.41], [3.55, 2.14, 40.41], [1.32, 7.39, 40.42], [2.43, 4.76, 39.69], [4.77, 4.76, 39.69], [2.53, 9.53, 39.67], [4.87, 9.53, 39.66], [3.66, 7.38, 38.94], [1.21, 2.15, 38.94], [3.58, 3.15, 38.03], [1.29, 6.38, 38.03], [3.52, 0.72, 37.5], [1.35, 8.81, 37.5], [1.25, 4.04, 37.0], [3.62, 5.48, 37.0], [1.19, 1.62, 36.44], [3.67, 7.9, 36.44], [1.31, 6.9, 35.56], [3.56, 2.62, 35.55], [4.87, 9.53, 34.79], [2.53, 9.53, 34.79], [4.77, 4.76, 34.79], [2.43, 4.76, 34.79], [1.21, 2.61, 34.01], [3.65, 6.91, 34.02], [1.35, 7.94, 33.13], [3.54, 1.6, 33.12], [1.3, 5.52, 32.6], [3.58, 4.02, 32.61], [3.71, 8.78, 32.05], [1.19, 0.72, 32.02], [3.59, 6.34, 31.56], [1.34, 3.21, 31.58], [3.51, 2.18, 30.58], [1.33, 7.33, 30.62], [2.43, 4.9, 29.56], [4.75, 4.72, 30.02], [2.53, 9.53, 29.93], [4.87, 9.53, 29.79], [3.75, 7.41, 29.2], [1.2, 2.14, 29.33]], "largest_force_eV_per_A": 0.029}, "run_times": ["structure search with the learned potential PET-MAD and D3 (261 atoms): 581 s on 16 vCPUs (Intel Xeon).", "r²SCAN+rVV10 potentials and edges of a bulk crystal in our DFT code (11 atoms): 5 s on 16 vCPUs (AMD EPYC).", "HSE06 band edges of a bulk crystal in our DFT code (11 atoms): 7 s on 16 vCPUs (AMD EPYC).", "r²SCAN+rVV10 relaxation of a slab in our DFT code, 7 runs (96 to 261 atoms): 103 to 2,475 s each on 16 vCPUs (Intel Xeon).", "r²SCAN+rVV10 single point of a slab in our DFT code, 3 runs (261 atoms): 457 to 645 s each on 60 vCPUs (Intel Xeon).", "r²SCAN+rVV10 single point of a slab in our DFT code, 4 runs (96 to 165 atoms): 85 to 216 s each on 16 vCPUs (Intel Xeon)."]}